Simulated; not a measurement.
{"formula": "TaTe3", "space_group": "P2_1/m", "property": "Bader charges", "method": {"name": "r²SCAN+rVV10, with Bader's analysis of the density", "program": "our DFT code", "known_error": "In our tests on over 100 crystals, our DFT code's and VASP's mean charges of an element differed by 0.01 e in the median, and by about 0.3 e at most, in perchlorates, where our DFT code's match a calculation with all the electrons."}, "notes": ["Sites are numbered by element in the order of the structure's list, and are given only where an element's atoms differ by 0.05 e or more.", "A Bader charge is not an oxidation state: in a salt it's usually smaller, and in an alloy it also counts how the atoms share the space.", "Our own script averages the atoms' charges, and gives any maximum of the density on a bond between two like atoms of a non-metal or metalloid to those atoms.", "Electrons between the atoms, as in an electride, count as an atom's unless the density has a maximum there.", "The values leave out spin–orbit coupling."], "structure": {"cell": {"a": 10.725, "b": 3.713, "c": 11.546, "beta": 106.28}, "sites": [["Ta", "2e", 0.047, 0.25, 0.3294], ["Ta", "2e", 0.377, 0.25, 0.8076], ["Te", "2e", 0.1204, 0.25, 0.5994], ["Te", "2e", 0.4204, 0.25, 0.0801], ["Te", "2e", 0.5694, 0.25, 0.3576], ["Te", "2e", 0.7416, 0.25, 0.6175], ["Te", "2e", 0.7999, 0.25, 0.1371], ["Te", "2e", 0.9254, 0.25, 0.8503]], "relaxed_in": "r²SCAN+rVV10", "starting_structure": "a guess, made by putting other elements into another crystal's structure, and relaxing or resizing it with learned potentials"}, "values": {"mean_charges_e": {"Ta": 1.37, "Te": -0.46}, "charges_of_unlike_sites_e": {"Te1": -0.59, "Te2": -0.47, "Te3": -0.49, "Te4": -0.25, "Te5": -0.54, "Te6": -0.39}, "mean_basin_volumes_Å3": {"Ta": 15.3, "Te": 31.7}}, "ground_state": {"method": "r²SCAN+rVV10", "program": "our DFT code", "energy_above_hull_meV_per_atom": 1, "magnetic_order": "none"}, "run_times": {"this_property": ["Our DFT code, r²SCAN+rVV10 single point with Bader charges (16 atoms, 210 k-points): 44 s on 16 vCPUs (AMD EPYC)."]}}